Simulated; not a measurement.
{"series": "Reactions with SiCl(CH3)3 in the gas: exchange of ligands, by its Si–Cl, at a precursor's CH2CHCH2", "what_changes": "the precursor, which may be a fragment of one or the product of its earlier exchanges, and may never have been made", "about": "These values are gathered from the members' own records, and the series may have further members that aren't given here. A pair of members is compared in the methods that have both. The methods disagree on it if two put it in opposite orders, each by more than any stated margin, and it's otherwise too close to tell if one is within that margin. Signs are counted likewise. A percentage is null where the mean size is within the margin. Agreement between methods doesn't show that they're right.", "quantities": [{"quantity": "the reaction's enthalpy at 298 K, in kJ/mol", "methods_and_checks": ["Single points in def2-TZVPD in PySCF, on ωB97X-D3(BJ) structures (or in a few cases ωB97X-V's) that the learned potential OrbMol-v2 proposed, with harmonic thermal terms. Each is one reaction of free molecules in the gas, which was listed by rule, and the pair may react faster in another way. Against measurements on small molecules, ωB97M-V missed three of our five marks. Its reaction enthalpies are off by 7 kJ/mol on average (8%) in 27 cases with no transition metal, which passed, and by 20 (24%) in 14 with one, which missed. Its 16 rates of abstraction are off threefold on average, which passed. Its 12 other rates are off twentyfold, and their changes between like cases by 106%, which missed. The worst are its only two of transition metals: Ti(NMe2)4 with NH3 is ten million times too slow, for no known reason, and Fe(CO)4 with H2, which changes spin, 20,000 times too fast. Its 20 activation energies are off by 7 kJ/mol (42%), which missed. In that order CCSD(T), which lacks that Ti case, is off by 6%, 16%, elevenfold, eightfold and 21%. Four more cases have no calculated rate. Nearly all the rates are of silanes and germanes, and none is of Mo, W, Ru, Rh or Ir, nor of an exchange between centres, a silylation, an addition to an oxo or a transfer of O."], "members": [{"member": "Ni(CH2CHCH2)2 + SiCl(CH3)3 → Ni(CH2CHCH2)Cl + Si(CH2CHCH2)(CH3)3", "note": "Its own record has doubts.", "ωB97M-V": 83.6, "PW6B95-D3(BJ)": 86.5, "PBE0-D3(BJ)": 86.5, "r²SCAN-D4": 100.0}, {"member": "Ni(CH2CHCH2)Cp + SiCl(CH3)3 → NiCpCl + Si(CH2CHCH2)(CH3)3 (Cp is cyclopentadienyl, C5H5) (NiCpCl as a triplet)", "note": "Its own record has doubts.", "ωB97M-V": 33.1, "PW6B95-D3(BJ)": 33.8, "PBE0-D3(BJ)": 31.4, "r²SCAN-D4": 75.0}, {"member": "Pt(CH2CHCH2)2 + SiCl(CH3)3 → Pt(CH2CHCH2)Cl + Si(CH2CHCH2)(CH3)3", "note": "Its own record has doubts.", "ωB97M-V": 90.4, "PW6B95-D3(BJ)": 86.4, "PBE0-D3(BJ)": 88.6, "r²SCAN-D4": 87.5}, {"member": "Rh(CH2CHCH2)(CO)2 + SiCl(CH3)3 → RhCl(CO)2 + Si(CH2CHCH2)(CH3)3", "ωB97M-V": 137.0, "PW6B95-D3(BJ)": 138.2, "PBE0-D3(BJ)": 136.1, "r²SCAN-D4": 140.3}], "agreement": {"margin": 4.0, "all methods": {"on_each_member's_sign": {"agree": 4, "disagree": 0}, "on_each_pair's_order": {"agree": 5, "disagree": 1}}, "PW6B95-D3(BJ) against ωB97M-V": {"on_each_member's_sign": {"agree": 4, "disagree": 0}, "on_each_pair's_order": {"agree": 5, "disagree": 0, "too_close_to_tell": 1}, "mean_difference": 0.2, "mean_absolute_difference_as_percent_of_the_mean_size": 2.6, "mean_absolute_difference_in_changes_between_members_as_percent_of_their_mean_size": 6.7}, "PBE0-D3(BJ) against ωB97M-V": {"on_each_member's_sign": {"agree": 4, "disagree": 0}, "on_each_pair's_order": {"agree": 5, "disagree": 0, "too_close_to_tell": 1}, "mean_difference": -0.375, "mean_absolute_difference_as_percent_of_the_mean_size": 2.1, "mean_absolute_difference_in_changes_between_members_as_percent_of_their_mean_size": 4.7}, "r²SCAN-D4 against ωB97M-V": {"on_each_member's_sign": {"agree": 4, "disagree": 0}, "on_each_pair's_order": {"agree": 5, "disagree": 1}, "mean_difference": 14.7, "mean_absolute_difference_as_percent_of_the_mean_size": 18.7, "mean_absolute_difference_in_changes_between_members_as_percent_of_their_mean_size": 46.3}}}, {"quantity": "the enthalpy of the fastest path's highest saddle over the free reactants at 298 K, in kJ/mol", "methods_and_checks": ["Single points in def2-TZVPD in PySCF, on ωB97X-D3(BJ) structures (or in a few cases ωB97X-V's) that the learned potential OrbMol-v2 proposed, with harmonic thermal terms. Each is one reaction of free molecules in the gas, which was listed by rule, and the pair may react faster in another way. Against measurements on small molecules, ωB97M-V missed three of our five marks. Its reaction enthalpies are off by 7 kJ/mol on average (8%) in 27 cases with no transition metal, which passed, and by 20 (24%) in 14 with one, which missed. Its 16 rates of abstraction are off threefold on average, which passed. Its 12 other rates are off twentyfold, and their changes between like cases by 106%, which missed. The worst are its only two of transition metals: Ti(NMe2)4 with NH3 is ten million times too slow, for no known reason, and Fe(CO)4 with H2, which changes spin, 20,000 times too fast. Its 20 activation energies are off by 7 kJ/mol (42%), which missed. In that order CCSD(T), which lacks that Ti case, is off by 6%, 16%, elevenfold, eightfold and 21%. Four more cases have no calculated rate. Nearly all the rates are of silanes and germanes, and none is of Mo, W, Ru, Rh or Ir, nor of an exchange between centres, a silylation, an addition to an oxo or a transfer of O."], "members": [{"member": "Ni(CH2CHCH2)2 + SiCl(CH3)3 → Ni(CH2CHCH2)Cl + Si(CH2CHCH2)(CH3)3", "note": "Its own record has doubts.", "ωB97M-V": 113.2, "PW6B95-D3(BJ)": 109.9, "PBE0-D3(BJ)": 111.5, "r²SCAN-D4": 101.2}, {"member": "Pt(CH2CHCH2)2 + SiCl(CH3)3 → Pt(CH2CHCH2)Cl + Si(CH2CHCH2)(CH3)3", "note": "Its own record has doubts.", "ωB97M-V": 114.0, "PBE0-D3(BJ)": 115.2, "r²SCAN-D4": 118.2}, {"member": "Rh(CH2CHCH2)(CO)2 + SiCl(CH3)3 → RhCl(CO)2 + Si(CH2CHCH2)(CH3)3", "ωB97M-V": 112.5, "PW6B95-D3(BJ)": 111.4, "PBE0-D3(BJ)": 109.6, "r²SCAN-D4": 108.0}], "agreement": {"margin": 4.0, "all methods": {"on_each_member's_sign": {"agree": 3, "disagree": 0}, "on_each_pair's_order": {"agree": 0, "disagree": 0, "too_close_to_tell": 3}}, "PBE0-D3(BJ) against ωB97M-V": {"on_each_member's_sign": {"agree": 3, "disagree": 0}, "on_each_pair's_order": {"agree": 0, "disagree": 0, "too_close_to_tell": 3}, "mean_difference": -1.13, "mean_absolute_difference_as_percent_of_the_mean_size": 1.7, "mean_absolute_difference_in_changes_between_members_as_percent_of_their_mean_size": null}, "r²SCAN-D4 against ωB97M-V": {"on_each_member's_sign": {"agree": 3, "disagree": 0}, "on_each_pair's_order": {"agree": 0, "disagree": 0, "too_close_to_tell": 3}, "mean_difference": -4.1, "mean_absolute_difference_as_percent_of_the_mean_size": 6.1, "mean_absolute_difference_in_changes_between_members_as_percent_of_their_mean_size": null}, "PW6B95-D3(BJ) against ωB97M-V": {"on_each_member's_sign": {"agree": 2, "disagree": 0}, "on_each_pair's_order": {"agree": 0, "disagree": 0, "too_close_to_tell": 1}, "mean_difference": -2.2, "mean_absolute_difference_as_percent_of_the_mean_size": 1.9, "mean_absolute_difference_in_changes_between_members_as_percent_of_their_mean_size": null}}}]}